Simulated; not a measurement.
{"material": "Cmc2₁ Si₂N₂O(110) on Fdd2 Ag₂O₃(010)", "family": "junctions of semiconductors and insulators", "design": {"substrate": "Ag2O3", "film": "Si2N2O", "fit": 1}, "method": "One abrupt interface between two stoichiometric slabs in vacuum, at 0 K, with the film strained to the substrate. Indices are on the axes of each space group's standard setting. Each crystal was relaxed beforehand in r²SCAN+rVV10 in VASP. The learned potential PET-MAD ranked its faces and endings, and with D3 chose the arrangement, and but for magnetic metals and some other magnets set the film's thinning and inner displacements and each slab's far face, which DFT holds as they are. r²SCAN+rVV10 in our DFT code (PAW, 480 eV, dipole correction) relaxed up to 6 Å on each side of the interface, and the same atoms of each slab alone, for up to three pairs of endings. The values are those of the pair with the highest work of separation less the cost of its two cuts, which is the potential's less what the bare slabs gain in DFT. Band edges are those of the unstrained bulk crystals in HSE06, plus any spin–orbit shift from r²SCAN in VASP, lined up by the atoms' potentials in each slab's middle, and followed to the interface along any field there.", "check_against_measurements": {"summary": "The valence offsets were compared with published measurements on 103 pairs, whatever face was measured, and the conduction offsets on 40, many of them derived from measured gaps. They were 0.91 and 0.93 eV off (root mean square). Half of the valence offsets were within 0.38 eV, but 19 missed by over 1 eV, and the worst by 3.9 eV. Sorted afterwards, those with a face that is said to be made neutral by a partly filled plane, or with a warning of a field, did no better than predicting no change, and those with a gap of over 6 eV were about 1.2 eV off. The work and the dipole are unchecked. About a fifth of the library was added after this comparison: most of its magnets, ordered alloys and semimetals, every crystal of over 24 atoms, and those with Pr, Nd or a noble gas.", "properties": {"valence offset": {"bar": "missed, with a mean error in a change of 0.92 eV, against a bar of 0.35 and 1.76 for predicting no change", "least_change_taken_as_resolved": "0.95 eV"}, "conduction offset": {"bar": "missed, with a mean error in a change of 0.70 eV, against a bar of 0.35 and 1.42 for predicting no change", "least_change_taken_as_resolved": "0.95 eV"}}}, "known_limit": "Our DFT code often warns that a k-mesh, which is shifted off Γ, lacks the crystal's symmetry. For 107 bulk crystals with that warning, the HSE06 gaps were within 0.1 eV of VASP's. Its effect on the slabs is untested.", "warnings": ["Nothing tests how far the two crystals would react in time, or whether this interface could be grown. Other faces, endings or oxygen contents can give very different values."], "caution": "Some of these results are doubtful; see the notes after them.", "substrate": {"formula": "Ag2O3", "space_group": "Fdd2", "lattice_lengths_A": [10.478, 12.9, 3.621], "face": "(010)", "cells_in_the_ending": 1, "outer_planes_before_relaxing": "O, Ag at 0.5 Å, O at 1.1 Å, Ag at 1.7 Å", "on_the_relaxed_bare_face": "each element's outermost atom lies at a depth of 0.0 Å for O and 0.5 Å for Ag", "hse06_gap_eV": 1.7, "r2scan_rvv10_gap_without_spin_orbit_coupling_eV": 0.71, "spin_orbit_coupling_included": true, "bare_ionisation_energy_eV": 7.63, "bare_electron_affinity_eV": 5.93}, "film": {"formula": "Si2N2O", "space_group": "Cmc2_1", "lattice_lengths_A": [8.874, 5.489, 4.849], "face": "(110)", "cells_in_the_ending": 1, "outer_planes_before_relaxing": "SiN, O at 0.6 Å, N at 1.2 Å, Si₂ at 1.6 Å", "on_the_relaxed_bare_face": "each element's outermost atom lies at a depth of 0.0 Å for N, 0.4 Å for Si and 0.5 Å for O", "note": "The lattice lengths are the unstrained crystal's, and the bare levels the strained film's.", "hse06_gap_eV": 6.65, "r2scan_rvv10_gap_without_spin_orbit_coupling_eV": 5.54, "spin_orbit_coupling_included": false, "bare_ionisation_energy_eV": 7.77, "bare_electron_affinity_eV": 1.12}, "fit": "3 cells of Si₂N₂O(110) on 4 of Ag₂O₃(010), with [1-12] along [001], in 75.9 Å² and 260 atoms; the film is strained by +4.2% and −4.0% in the plane and +0.5% along its normal", "values": {"valence_offset_eV": -0.38, "conduction_offset_eV": 4.57, "work_of_separation_J_per_m2": 3.02, "shortest_distance_across_A": 1.25, "interface_dipole_eV": -0.24, "alignment": "straddling (type I), with the lower conduction edge in Ag₂O₃ and the higher valence edge in Ag₂O₃"}, "standard_errors": {}, "definitions": {"valence_offset_eV": "The film's valence edge less the substrate's.", "conduction_offset_eV": "The film's conduction edge less the substrate's.", "work_of_separation_J_per_m2": "The energy to part the interface into two relaxed slabs, with the film still strained.", "shortest_distance_across_A": "The shortest distance between an atom of the substrate and one of the film.", "interface_dipole_eV": "How far joining raises the film's levels against the substrate's, from where a common vacuum level puts them."}, "search": ["the learned potential PET-MAD, with D3's dispersion, relaxed 32 placings, and has a work of separation of 3.34 J/m² for this one", "Ag₂O₃ ends, before relaxing and in one cell of its face, in O, Ag at 0.5 Å, O at 1.1 Å, Ag at 1.7 Å", "Si₂N₂O ends, before relaxing and in one cell of its face, in SiN, O at 0.6 Å, N at 1.2 Å, Si₂ at 1.6 Å"], "other_endings": [], "bonding": "shortest distance across 1.25 Å (N–O, the film's atom first); contacts within 1.17 times their covalent radii and 0.7 Å of both atoms' shortest: N–O 2.6 per nm² at 1.25–1.38 Å, Si–O 5.3 per nm² at 1.62–1.70 Å, N–Ag 1.3 per nm² at 2.16 Å", "structure": {"cell_A": [[7.242, 0.0, 0.0], [-3.621, 10.478, 0.0], [0.0, 0.0, 53.76]], "symbols": "O Ag O Ag O O Ag O Ag O O Ag O Ag O O Ag O Ag O O Ag O Ag O O Ag O Ag O O Ag O Ag O O Ag O Ag O O Ag O Ag O O Ag O Ag O O Ag O Ag O O Ag O Ag O O Ag O Ag O O Ag O Ag O O Ag O Ag O O Ag O Ag O O Ag O Ag O O Ag O Ag O O Ag O Ag O O Ag O Ag O O Ag O Ag O O Ag O Ag O O Ag O Ag O O Ag O Ag O O Ag O Ag O O Ag O Ag O O Ag O Ag O O Ag O Ag O N Si O N Si Si N O Si N N Si O N Si Si N O Si N N Si O N Si Si N O Si N N Si O N Si Si N O Si N N Si O N Si Si N O Si N N Si O N Si Si N O Si N N Si O N Si Si N O Si N N Si O N Si Si N O Si N N Si O N Si Si N O Si N N Si O N Si Si N O Si N N Si O N Si Si N O Si N N Si O N Si Si N O Si N", "substrate_atoms": 140, "positions_from_the_learned_potential_A": [[2.61, 2.63, 6.88], [1.23, 3.94, 7.35], [1.6, 0.02, 7.62], [2.8, 1.44, 8.44], [0.57, 2.78, 9.02], [3.2, 0.18, 10.03], [-0.0, 3.99, 10.52], [2.36, 2.62, 11.14], [-0.02, 1.22, 11.73], [-0.41, 5.06, 12.19], [0.49, 2.44, 13.29], [-0.9, 3.86, 13.75], [3.28, 0.0, 14.35], [0.91, 1.38, 14.95], [2.3, 2.8, 15.41], [1.4, 0.18, 16.51], [1.81, 4.0, 16.97], [0.56, 2.62, 17.57], [1.81, 1.24, 18.18], [1.4, 5.06, 18.64], [2.3, 2.44, 19.74], [0.91, 3.86, 20.2], [1.47, 0.0, 20.8], [2.72, 1.38, 21.4], [0.49, 2.8, 21.86], [3.21, 0.18, 22.96], [-0.07, 4.05, 23.49], [2.36, 2.67, 24.13], [0.05, 1.18, 24.65], [-0.53, 4.99, 25.34], [0.63, 2.28, 26.32], [5.59, 3.0, 26.36], [-0.38, 9.99, 27.83], [2.07, 1.02, 27.15], [2.07, 2.37, 29.04], [0.8, 7.87, 6.88], [-0.58, 9.18, 7.35], [-0.21, 5.26, 7.62], [0.99, 6.67, 8.44], [-1.24, 8.02, 9.02], [1.39, 5.41, 10.03], [-1.81, 9.23, 10.52], [0.55, 7.86, 11.14], [-1.83, 6.46, 11.73], [-2.22, 10.3, 12.19], [-1.32, 7.68, 13.29], [-2.71, 9.09, 13.75], [1.47, 5.24, 14.35], [-0.9, 6.62, 14.95], [0.49, 8.04, 15.41], [-0.41, 5.42, 16.51], [0.0, 9.24, 16.97], [-1.25, 7.86, 17.57], [0.0, 6.47, 18.18], [-0.41, 10.3, 18.64], [0.49, 7.68, 19.74], [-0.9, 9.09, 20.2], [-0.34, 5.24, 20.8], [0.91, 6.62, 21.4], [-1.32, 8.04, 21.86], [1.4, 5.42, 22.96], [-1.81, 9.22, 23.43], [0.5, 7.86, 24.03], [-1.79, 6.43, 24.7], [-2.28, 10.2, 25.13], [-1.47, 7.24, 26.46], [-2.82, 8.78, 26.78], [1.5, 4.87, 27.42], [-0.59, 5.39, 27.55], [1.13, 7.55, 28.33], [6.23, 2.63, 6.88], [4.85, 3.94, 7.35], [5.22, 0.02, 7.62], [6.42, 1.44, 8.44], [4.19, 2.78, 9.02], [6.82, 0.18, 10.03], [3.62, 3.99, 10.52], [5.98, 2.62, 11.14], [3.6, 1.22, 11.73], [3.21, 5.06, 12.19], [4.11, 2.44, 13.29], [2.72, 3.86, 13.75], [6.9, 0.0, 14.35], [4.53, 1.38, 14.95], [5.92, 2.8, 15.41], [5.02, 0.18, 16.51], [5.44, 4.0, 16.97], [4.18, 2.62, 17.57], [5.44, 1.24, 18.18], [5.02, 5.06, 18.64], [5.92, 2.44, 19.74], [4.53, 3.86, 20.2], [5.09, 0.0, 20.8], [6.34, 1.38, 21.4], [4.11, 2.8, 21.86], [6.83, 0.18, 22.96], [3.64, 4.04, 23.39], [5.93, 2.62, 24.27], [3.59, 1.14, 24.65], [3.24, 5.11, 25.09], [3.71, 1.98, 26.43], [1.92, 3.77, 25.83], [0.44, 0.21, 28.06], [4.96, 0.65, 28.44], [5.43, 2.77, 28.41], [4.42, 7.87, 6.88], [3.04, 9.18, 7.35], [3.41, 5.26, 7.62], [4.61, 6.67, 8.44], [2.38, 8.02, 9.02], [5.01, 5.41, 10.03], [1.81, 9.23, 10.52], [4.17, 7.86, 11.14], [1.79, 6.46, 11.73], [1.4, 10.3, 12.19], [2.3, 7.68, 13.29], [0.91, 9.09, 13.75], [5.09, 5.24, 14.35], [2.72, 6.62, 14.95], [4.11, 8.04, 15.41], [3.21, 5.42, 16.51], [3.63, 9.24, 16.97], [2.37, 7.86, 17.57], [3.63, 6.47, 18.18], [3.21, 10.3, 18.64], [4.11, 7.68, 19.74], [2.72, 9.09, 20.2], [3.28, 5.24, 20.8], [4.53, 6.62, 21.4], [2.3, 8.04, 21.86], [5.02, 5.42, 22.96], [1.78, 9.24, 23.44], [4.21, 7.83, 24.06], [1.88, 6.56, 24.56], [1.3, 10.21, 25.2], [2.4, 7.77, 26.05], [0.86, 8.84, 26.71], [4.38, 4.88, 28.17], [2.85, 6.27, 28.09], [4.0, 8.0, 28.9], [5.55, 3.21, 46.88], [-0.38, 4.04, 46.52], [1.1, 3.45, 46.45], [-0.43, 5.54, 45.78], [0.96, 6.59, 45.53], [1.61, 2.47, 45.23], [4.1, 4.68, 44.96], [5.42, 2.51, 44.24], [2.8, 4.82, 43.81], [1.84, 3.35, 43.77], [-0.1, 1.75, 42.3], [1.37, 2.68, 42.24], [-0.99, 5.31, 41.71], [1.22, 3.99, 41.13], [2.61, 5.01, 40.84], [-0.35, 4.39, 40.54], [5.81, 3.07, 40.24], [-0.05, 0.93, 39.69], [0.87, 6.71, 39.13], [-0.12, 5.28, 39.07], [5.14, 3.69, 37.61], [-0.62, 4.62, 37.55], [0.63, 3.75, 37.02], [-0.78, 5.92, 36.43], [0.6, 6.94, 36.15], [1.27, 2.84, 35.84], [0.18, 1.51, 35.54], [5.19, 2.86, 34.99], [2.5, 5.16, 34.42], [1.52, 3.72, 34.38], [-0.49, 2.16, 32.91], [1.0, 3.07, 32.86], [-1.29, 5.64, 32.31], [0.92, 4.34, 31.75], [2.33, 5.3, 31.43], [-0.63, 4.79, 31.07], [5.56, 3.46, 30.77], [6.75, 1.06, 30.39], [0.55, 7.1, 29.77], [-0.37, 5.7, 29.69], [-1.7, 10.2, 46.88], [3.24, 0.55, 46.52], [1.1, 10.44, 46.45], [3.19, 2.05, 45.78], [4.58, 3.09, 45.53], [1.61, 9.45, 45.23], [0.48, 1.18, 44.96], [-1.82, 9.5, 44.24], [6.42, 1.32, 43.81], [1.84, 10.34, 43.77], [-0.1, 8.73, 42.3], [1.37, 9.67, 42.24], [2.63, 1.81, 41.71], [4.84, 0.49, 41.13], [6.23, 1.52, 40.84], [3.27, 0.9, 40.54], [-1.43, 10.05, 40.24], [-0.05, 7.92, 39.69], [4.49, 3.22, 39.13], [3.51, 1.79, 39.07], [1.52, 0.19, 37.61], [3.0, 1.13, 37.55], [4.25, 0.26, 37.02], [2.84, 2.43, 36.43], [4.22, 3.45, 36.15], [1.27, 9.82, 35.84], [0.18, 8.49, 35.54], [-2.05, 9.85, 34.99], [6.11, 1.67, 34.43], [5.15, 0.22, 34.37], [-0.48, 9.19, 32.92], [1.02, 10.07, 32.83], [2.19, 2.1, 32.35], [4.47, 0.93, 31.74], [5.86, 1.94, 31.43], [2.89, 1.27, 31.17], [-1.74, 10.43, 30.69], [-0.27, 8.32, 30.42], [4.43, 3.74, 29.4], [3.13, 2.35, 29.72], [1.92, 6.7, 46.88], [3.24, 7.53, 46.52], [4.72, 6.94, 46.45], [3.19, 9.03, 45.78], [-2.66, 10.08, 45.53], [-2.01, 5.96, 45.23], [0.48, 8.17, 44.96], [1.8, 6.01, 44.24], [-0.82, 8.31, 43.81], [-1.78, 6.84, 43.77], [3.52, 5.24, 42.3], [5.0, 6.17, 42.24], [2.63, 8.8, 41.71], [-2.4, 7.48, 41.13], [-1.02, 8.5, 40.84], [3.27, 7.89, 40.54], [2.19, 6.56, 40.24], [3.58, 4.42, 39.69], [-2.75, 10.2, 39.13], [3.51, 8.77, 39.07], [1.52, 7.18, 37.61], [3.0, 8.11, 37.55], [4.25, 7.24, 37.02], [2.84, 9.41, 36.43], [-3.02, 10.44, 36.15], [4.89, 6.33, 35.84], [3.8, 5.0, 35.54], [1.57, 6.36, 34.99], [-1.13, 8.65, 34.43], [-2.08, 7.2, 34.38], [3.21, 5.61, 32.92], [4.71, 6.51, 32.85], [2.24, 9.19, 32.24], [-2.71, 7.86, 31.8], [-1.36, 8.9, 31.43], [2.94, 8.16, 31.21], [1.92, 6.85, 30.85], [3.33, 4.63, 30.38], [0.49, 0.02, 29.66], [3.33, 8.93, 29.7]], "relaxed_positions_A": [[2.61, 2.63, 6.88], [1.23, 3.94, 7.35], [1.6, 0.02, 7.62], [2.8, 1.44, 8.44], [0.57, 2.78, 9.02], [3.2, 0.18, 10.03], [-0.0, 3.99, 10.52], [2.36, 2.62, 11.14], [-0.02, 1.22, 11.73], [-0.41, 5.06, 12.19], [0.49, 2.44, 13.29], [-0.9, 3.86, 13.75], [3.28, 0.0, 14.35], [0.91, 1.38, 14.95], [2.3, 2.8, 15.41], [1.4, 0.18, 16.51], [1.81, 4.0, 16.97], [0.56, 2.62, 17.57], [1.81, 1.24, 18.18], [1.4, 5.06, 18.64], [2.3, 2.44, 19.74], [0.91, 3.86, 20.2], [1.47, 0.0, 20.8], [2.72, 1.38, 21.4], [0.49, 2.8, 21.86], [3.21, 0.18, 22.96], [-0.05, 4.04, 23.49], [2.38, 2.65, 24.12], [0.08, 1.16, 24.65], [-0.56, 4.99, 25.28], [0.66, 2.28, 26.32], [5.6, 2.98, 26.35], [-0.31, 9.98, 27.83], [2.1, 1.0, 27.14], [2.09, 2.37, 29.03], [0.8, 7.87, 6.88], [-0.58, 9.18, 7.35], [-0.21, 5.26, 7.62], [0.99, 6.67, 8.44], [-1.24, 8.02, 9.02], [1.39, 5.41, 10.03], [-1.81, 9.23, 10.52], [0.55, 7.86, 11.14], [-1.83, 6.46, 11.73], [-2.22, 10.3, 12.19], [-1.32, 7.68, 13.29], [-2.71, 9.09, 13.75], [1.47, 5.24, 14.35], [-0.9, 6.62, 14.95], [0.49, 8.04, 15.41], [-0.41, 5.42, 16.51], [0.0, 9.24, 16.97], [-1.25, 7.86, 17.57], [0.0, 6.47, 18.18], [-0.41, 10.3, 18.64], [0.49, 7.68, 19.74], [-0.9, 9.09, 20.2], [-0.34, 5.24, 20.8], [0.91, 6.62, 21.4], [-1.32, 8.04, 21.86], [1.4, 5.42, 22.96], [-1.79, 9.2, 23.44], [0.53, 7.87, 24.02], [-1.82, 6.42, 24.68], [-2.26, 10.16, 25.16], [-1.52, 7.23, 26.44], [-2.71, 8.83, 26.86], [1.48, 4.92, 27.39], [-0.59, 5.31, 27.58], [1.19, 7.57, 28.32], [6.23, 2.63, 6.88], [4.85, 3.94, 7.35], [5.22, 0.02, 7.62], [6.42, 1.44, 8.44], [4.19, 2.78, 9.02], [6.82, 0.18, 10.03], [3.62, 3.99, 10.52], [5.98, 2.62, 11.14], [3.6, 1.22, 11.73], [3.21, 5.06, 12.19], [4.11, 2.44, 13.29], [2.72, 3.86, 13.75], [6.9, 0.0, 14.35], [4.53, 1.38, 14.95], [5.92, 2.8, 15.41], [5.02, 0.18, 16.51], [5.44, 4.0, 16.97], [4.18, 2.62, 17.57], [5.44, 1.24, 18.18], [5.02, 5.06, 18.64], [5.92, 2.44, 19.74], [4.53, 3.86, 20.2], [5.09, 0.0, 20.8], [6.34, 1.38, 21.4], [4.11, 2.8, 21.86], [6.83, 0.18, 22.96], [3.65, 4.04, 23.4], [5.98, 2.61, 24.26], [3.6, 1.13, 24.64], [3.23, 5.12, 25.09], [3.76, 1.95, 26.41], [1.92, 3.77, 25.83], [0.42, 0.2, 28.05], [4.93, 0.71, 28.48], [5.43, 2.78, 28.4], [4.42, 7.87, 6.88], [3.04, 9.18, 7.35], [3.41, 5.26, 7.62], [4.61, 6.67, 8.44], [2.38, 8.02, 9.02], [5.01, 5.41, 10.03], [1.81, 9.23, 10.52], [4.17, 7.86, 11.14], [1.79, 6.46, 11.73], [1.4, 10.3, 12.19], [2.3, 7.68, 13.29], [0.91, 9.09, 13.75], [5.09, 5.24, 14.35], [2.72, 6.62, 14.95], [4.11, 8.04, 15.41], [3.21, 5.42, 16.51], [3.63, 9.24, 16.97], [2.37, 7.86, 17.57], [3.63, 6.47, 18.18], [3.21, 10.3, 18.64], [4.11, 7.68, 19.74], [2.72, 9.09, 20.2], [3.28, 5.24, 20.8], [4.53, 6.62, 21.4], [2.3, 8.04, 21.86], [5.02, 5.42, 22.96], [1.8, 9.25, 23.44], [4.22, 7.82, 24.02], [1.88, 6.56, 24.56], [1.33, 10.21, 25.18], [2.42, 7.77, 26.03], [0.94, 8.85, 26.72], [4.44, 4.93, 28.16], [2.88, 6.3, 28.05], [4.06, 8.01, 28.91], [5.56, 3.22, 46.88], [-0.36, 4.05, 46.52], [1.12, 3.46, 46.45], [-0.41, 5.55, 45.78], [0.97, 6.6, 45.53], [1.63, 2.48, 45.23], [4.11, 4.69, 44.96], [5.43, 2.52, 44.24], [2.82, 4.83, 43.81], [1.86, 3.36, 43.77], [-0.09, 1.76, 42.3], [1.39, 2.69, 42.24], [-0.97, 5.32, 41.71], [1.24, 4.0, 41.13], [2.62, 5.02, 40.84], [-0.34, 4.41, 40.54], [5.82, 3.08, 40.24], [-0.03, 0.94, 39.69], [0.89, 6.72, 39.13], [-0.1, 5.29, 39.07], [5.16, 3.7, 37.61], [-0.61, 4.63, 37.55], [0.64, 3.76, 37.02], [-0.77, 5.93, 36.43], [0.62, 6.95, 36.15], [1.28, 2.85, 35.84], [0.2, 1.52, 35.54], [5.21, 2.88, 34.99], [2.52, 5.17, 34.43], [1.53, 3.73, 34.38], [-0.48, 2.17, 32.91], [1.01, 3.08, 32.87], [-1.26, 5.65, 32.32], [0.94, 4.34, 31.72], [2.35, 5.3, 31.42], [-0.61, 4.81, 31.07], [5.57, 3.49, 30.77], [6.75, 1.09, 30.37], [0.57, 7.11, 29.76], [-0.37, 5.73, 29.68], [-1.68, 10.21, 46.88], [3.26, 0.56, 46.52], [1.12, 10.45, 46.45], [3.21, 2.06, 45.78], [4.59, 3.11, 45.53], [1.63, 9.46, 45.23], [0.49, 1.19, 44.96], [-1.81, 9.51, 44.24], [6.44, 1.33, 43.81], [1.86, 10.35, 43.77], [-0.09, 8.75, 42.3], [1.39, 9.68, 42.24], [2.65, 1.83, 41.71], [4.86, 0.51, 41.13], [6.24, 1.53, 40.84], [3.28, 0.91, 40.54], [-1.42, 10.06, 40.24], [-0.03, 7.93, 39.69], [4.51, 3.23, 39.13], [3.52, 1.8, 39.07], [1.54, 0.21, 37.61], [3.02, 1.14, 37.55], [4.26, 0.27, 37.02], [2.86, 2.44, 36.43], [4.24, 3.46, 36.15], [1.28, 9.83, 35.84], [0.2, 8.51, 35.54], [-2.03, 9.86, 34.99], [6.13, 1.68, 34.44], [5.16, 0.23, 34.36], [-0.47, 9.2, 32.91], [1.03, 10.08, 32.83], [2.2, 2.11, 32.36], [4.48, 0.94, 31.73], [5.88, 1.96, 31.43], [2.9, 1.27, 31.19], [-1.72, 10.44, 30.68], [-0.25, 8.35, 30.38], [4.46, 3.78, 29.39], [3.13, 2.37, 29.72], [1.94, 6.72, 46.88], [3.26, 7.55, 46.52], [4.74, 6.95, 46.45], [3.21, 9.04, 45.78], [-2.65, 10.09, 45.53], [-1.99, 5.97, 45.23], [0.49, 8.18, 44.96], [1.81, 6.02, 44.24], [-0.8, 8.32, 43.81], [-1.76, 6.85, 43.77], [3.54, 5.25, 42.3], [5.01, 6.19, 42.24], [2.65, 8.81, 41.71], [-2.38, 7.49, 41.13], [-1.0, 8.51, 40.84], [3.28, 7.9, 40.54], [2.2, 6.57, 40.24], [3.59, 4.44, 39.69], [-2.74, 10.22, 39.13], [3.52, 8.78, 39.07], [1.54, 7.19, 37.61], [3.02, 8.13, 37.55], [4.26, 7.25, 37.02], [2.86, 9.43, 36.43], [-3.01, 10.45, 36.15], [4.9, 6.34, 35.84], [3.82, 5.01, 35.54], [1.59, 6.37, 34.99], [-1.11, 8.67, 34.43], [-2.07, 7.21, 34.38], [3.22, 5.61, 32.91], [4.73, 6.51, 32.86], [2.25, 9.2, 32.22], [-2.69, 7.86, 31.79], [-1.34, 8.9, 31.43], [2.96, 8.16, 31.21], [1.93, 6.86, 30.83], [3.32, 4.64, 30.33], [0.5, 0.05, 29.66], [3.37, 8.93, 29.69]], "largest_force_eV_per_A": 0.036}, "notes_on_the_results": {"warnings": ["The slab of Ag₂O₃ carries a field, by which its levels are put 0.20 eV lower at the interface than in its middle. The values are less sure for that.", "Alone, the slab of Ag₂O₃ has states deep in its gap, as a face that isn't fully reconstructed does. Its bare levels, the dipole and the work may therefore be far from a real surface's, and so may the line-up where the crystals hardly bond.", "The joined cell has next to no gap in r²SCAN, so the offsets depend on how the states there are filled.", "The joined cell has rearranged, moving an atom of Ag in Ag₂O₃ by 1.4 Å, and another search could end elsewhere.", "The crystals have begun to react or mix, and the values include that. These atoms have lost at least half of their shortest bonds to their own crystal, and are bonded to the other: 1 O of Ag₂O₃ (from Ag to N)."]}, "run_times": ["structure search with the learned potential PET-MAD and D3 (260 atoms): 1,484 s on 16 vCPUs (AMD EPYC).", "r²SCAN+rVV10 potentials and edges of a bulk crystal in our DFT code, 2 runs (10 atoms): 10 to 12 s each on 16 vCPUs (AMD EPYC, Intel Xeon).", "HSE06 band edges of a bulk crystal in our DFT code, 2 runs (10 atoms): 7 to 29 s each on 16 vCPUs (AMD EPYC, Intel Xeon).", "r²SCAN+rVV10 relaxation of a slab in our DFT code, 3 runs (120 to 260 atoms): 73 to 1,273 s each on 16 vCPUs (Intel Xeon).", "r²SCAN+rVV10 single point of a slab in our DFT code, 3 runs (120 to 260 atoms): 66 to 317 s each on 16 vCPUs (Intel Xeon)."]}